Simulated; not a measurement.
{"material": "Pnma YScO₃(100) on F-43m BP(110)", "family": "junctions of semiconductors and insulators", "design": {"substrate": "BP", "film": "YScO3", "fit": 1}, "method": "One abrupt interface between two stoichiometric slabs in vacuum, at 0 K, with the film strained to the substrate. Indices are on the axes of each space group's standard setting. Each crystal was relaxed beforehand in r²SCAN+rVV10 in VASP. The learned potential PET-MAD ranked its faces and endings, and with D3 chose the arrangement, and but for magnetic metals and some other magnets set the film's thinning and inner displacements and each slab's far face, which DFT holds as they are. r²SCAN+rVV10 in our DFT code (PAW, 480 eV, dipole correction) relaxed up to 6 Å on each side of the interface, and the same atoms of each slab alone, for up to three pairs of endings. The values are those of the pair with the highest work of separation less the cost of its two cuts, which is the potential's less what the bare slabs gain in DFT. Band edges are those of the unstrained bulk crystals in HSE06, plus any spin–orbit shift from r²SCAN in VASP, lined up by the atoms' potentials in each slab's middle, and followed to the interface along any field there.", "check_against_measurements": {"summary": "The valence offsets were compared with published measurements on 103 pairs, whatever face was measured, and the conduction offsets on 40, many of them derived from measured gaps. They were 0.91 and 0.93 eV off (root mean square). Half of the valence offsets were within 0.38 eV, but 19 missed by over 1 eV, and the worst by 3.9 eV. Sorted afterwards, those with a face that is said to be made neutral by a partly filled plane, or with a warning of a field, did no better than predicting no change, and those with a gap of over 6 eV were about 1.2 eV off. The work and the dipole are unchecked. About a fifth of the library was added after this comparison: most of its magnets, ordered alloys and semimetals, every crystal of over 24 atoms, and those with Pr, Nd or a noble gas.", "properties": {"valence offset": {"bar": "missed, with a mean error in a change of 0.92 eV, against a bar of 0.35 and 1.76 for predicting no change", "least_change_taken_as_resolved": "0.95 eV"}, "conduction offset": {"bar": "missed, with a mean error in a change of 0.70 eV, against a bar of 0.35 and 1.42 for predicting no change", "least_change_taken_as_resolved": "0.95 eV"}}}, "known_limit": "Our DFT code often warns that a k-mesh, which is shifted off Γ, lacks the crystal's symmetry. For 107 bulk crystals with that warning, the HSE06 gaps were within 0.1 eV of VASP's. Its effect on the slabs is untested.", "warnings": ["Nothing tests how far the two crystals would react in time, or whether this interface could be grown. Other faces, endings or oxygen contents can give very different values."], "caution": "Some of these results are doubtful; see the notes after them.", "substrate": {"formula": "BP", "space_group": "F-43m", "lattice_lengths_A": [4.527, 4.527, 4.527], "face": "(110)", "cells_in_the_ending": 1, "outer_planes_before_relaxing": "BP, BP at 1.6 Å", "on_the_relaxed_bare_face": "each element's outermost atom lies at a depth of 0.0 Å for P and 0.5 Å for B", "hse06_gap_eV": 1.95, "r2scan_rvv10_gap_without_spin_orbit_coupling_eV": 1.38, "spin_orbit_coupling_included": false, "bare_ionisation_energy_eV": 6.09, "bare_electron_affinity_eV": 4.14}, "film": {"formula": "YScO3", "space_group": "Pnma", "lattice_lengths_A": [5.715, 7.888, 5.417], "face": "(100)", "cells_in_the_ending": 1, "outer_planes_before_relaxing": "O₂, YO at 0.8 Å, Sc₂ at 1.1 Å, YO at 1.4 Å", "on_the_relaxed_bare_face": "each element's outermost atom lies at a depth of 0.0 Å for O, 0.7 Å for Y and 0.8 Å for Sc", "note": "The lattice lengths are the unstrained crystal's, and the bare levels the strained film's.", "hse06_gap_eV": 6.3, "r2scan_rvv10_gap_without_spin_orbit_coupling_eV": 5.03, "spin_orbit_coupling_included": true, "bare_ionisation_energy_eV": 7.11, "bare_electron_affinity_eV": 0.8}, "fit": "1 cell of YScO₃(100) on 3 of BP(110), with [001] along [1-1-2], in 43.5 Å² and 154 atoms; the film is strained by +2.4% and −0.6% in the plane and −0.5% along its normal", "values": {"valence_offset_eV": -3.12, "conduction_offset_eV": 1.24, "work_of_separation_J_per_m2": 1.78, "shortest_distance_across_A": 1.47, "interface_dipole_eV": -2.1, "alignment": "straddling (type I), with the lower conduction edge in BP and the higher valence edge in BP"}, "standard_errors": {}, "definitions": {"valence_offset_eV": "The film's valence edge less the substrate's.", "conduction_offset_eV": "The film's conduction edge less the substrate's.", "work_of_separation_J_per_m2": "The energy to part the interface into two relaxed slabs, with the film still strained.", "shortest_distance_across_A": "The shortest distance between an atom of the substrate and one of the film.", "interface_dipole_eV": "How far joining raises the film's levels against the substrate's, from where a common vacuum level puts them."}, "search": ["the learned potential PET-MAD, with D3's dispersion, relaxed 32 placings, and has a work of separation of 1.84 J/m² for this one", "BP ends, before relaxing and in one cell of its face, in BP, BP at 1.6 Å", "YScO₃ ends, before relaxing and in one cell of its face, in O₂, YO at 0.8 Å, Sc₂ at 1.1 Å, YO at 1.4 Å"], "other_endings": [], "bonding": "shortest distance across 1.47 Å (O–B, the film's atom first); contacts within 1.17 times their covalent radii and 0.7 Å of both atoms' shortest: O–B 4.6 per nm² at 1.47–1.49 Å, Sc–P 4.6 per nm² at 2.60–2.86 Å, Y–P 4.6 per nm² at 2.78–3.07 Å", "structure": {"cell_A": [[3.201, 4.527, 0.0], [-6.402, 4.527, 0.0], [0.0, 0.0, 56.0]], "symbols": "B P B P B P B P B P B P B P B P B P B P B P B P B P B P B P B P B P B P B P B P B P B P B P B P B P B P B P B P B P B P B P B P B P B P B P B P B P B P B P B P B P B P O O Y O Sc Sc O Y O O O O Y O Sc Sc O Y O O O O Y O Sc Sc O Y O O O O Y O Sc Sc O Y O O O O Y O Sc Sc O Y O O O O Y O Sc Sc O Y O O O O Y O Sc Sc O Y O O", "substrate_atoms": 84, "positions_from_the_learned_potential_A": [[-1.6, 6.56, 7.88], [-3.2, 5.61, 7.41], [-3.2, 4.53, 9.13], [-4.8, 3.43, 9.15], [-1.6, 6.79, 10.76], [-3.2, 5.66, 10.75], [-3.2, 4.53, 12.35], [-1.6, 7.92, 12.35], [-1.6, 6.79, 13.95], [-3.2, 5.66, 13.95], [-3.2, 4.53, 15.55], [-4.8, 3.4, 15.55], [-1.6, 6.79, 17.15], [-3.2, 5.66, 17.15], [-3.2, 4.53, 18.76], [-4.8, 3.4, 18.76], [-1.6, 6.79, 20.36], [-3.2, 5.66, 20.36], [-3.2, 4.53, 21.96], [-4.8, 3.4, 21.96], [-1.6, 6.8, 23.56], [-3.2, 5.66, 23.56], [-3.2, 4.53, 25.17], [-4.8, 3.41, 25.16], [-1.62, 6.83, 26.78], [-3.2, 5.68, 26.77], [-3.18, 4.57, 28.4], [-1.58, 7.9, 28.44], [-4.8, 6.56, 7.88], [0.0, 1.09, 7.41], [0.0, 0.0, 9.13], [1.6, 3.43, 9.15], [-4.8, 6.79, 10.76], [0.0, 1.13, 10.75], [0.0, 0.0, 12.35], [1.6, 3.4, 12.35], [1.6, 2.26, 13.95], [-0.0, 1.13, 13.95], [0.0, 0.0, 15.55], [1.6, 3.4, 15.55], [1.6, 2.26, 17.15], [-0.0, 1.13, 17.15], [0.0, 0.0, 18.76], [1.6, 3.4, 18.76], [1.6, 2.26, 20.36], [-0.0, 1.13, 20.36], [0.0, 0.0, 21.96], [1.6, 3.4, 21.96], [1.6, 2.26, 23.55], [-0.0, 1.13, 23.56], [-3.2, 9.04, 25.17], [1.59, 3.39, 25.15], [-4.81, 6.76, 26.73], [-0.0, 1.12, 26.77], [-0.02, 0.03, 28.44], [1.58, 3.35, 28.33], [-1.6, 2.03, 7.88], [0.0, 5.61, 7.41], [0.0, 4.53, 9.13], [-1.6, 3.43, 9.15], [-1.6, 2.26, 10.76], [0.0, 5.66, 10.75], [-0.0, 4.53, 12.35], [-1.6, 3.4, 12.35], [-1.6, 2.26, 13.95], [-0.0, 5.66, 13.95], [-0.0, 4.53, 15.55], [-1.6, 3.4, 15.55], [-1.6, 2.26, 17.15], [-0.0, 5.66, 17.15], [-0.0, 4.53, 18.76], [-1.6, 3.4, 18.76], [-1.6, 2.26, 20.36], [-0.0, 5.66, 20.36], [-0.0, 4.53, 21.96], [-1.6, 3.4, 21.96], [-1.6, 2.26, 23.54], [-0.0, 5.66, 23.55], [-0.01, 4.52, 25.14], [-1.6, 3.39, 25.13], [-1.59, 2.25, 26.7], [-0.01, 5.71, 26.73], [-0.01, 4.31, 27.98], [-1.62, 3.38, 28.28], [-0.37, 1.08, 48.59], [-3.34, 3.18, 48.59], [-4.68, 4.92, 47.9], [-0.15, 4.53, 48.17], [-1.21, 6.23, 47.74], [1.8, 4.11, 47.75], [-2.7, 7.71, 47.56], [-1.36, 2.83, 47.62], [1.29, 2.27, 46.67], [-2.77, 5.14, 46.67], [1.98, 5.01, 45.99], [-0.42, 6.7, 45.99], [-3.1, 7.15, 45.33], [-1.0, 3.34, 45.34], [-2.98, 3.89, 44.98], [0.19, 1.65, 44.98], [-5.02, 4.44, 44.74], [0.24, 5.08, 44.61], [1.59, 2.69, 43.84], [-2.48, 5.56, 43.84], [-0.86, 1.05, 43.23], [-3.21, 2.72, 43.23], [-4.57, 5.07, 42.47], [-0.23, 4.42, 42.46], [-1.42, 6.14, 42.14], [1.78, 3.87, 42.14], [-2.61, 7.86, 41.81], [-1.47, 2.68, 41.8], [1.22, 2.17, 41.05], [-2.82, 5.03, 41.05], [1.98, 5.03, 40.38], [-0.37, 6.7, 40.39], [-3.07, 7.2, 39.63], [-1.0, 3.33, 39.62], [-3.02, 3.87, 39.29], [0.18, 1.61, 39.29], [-5.03, 4.42, 38.97], [0.24, 5.07, 38.96], [1.59, 2.72, 38.21], [-2.46, 5.58, 38.2], [-0.86, 1.05, 37.54], [-3.21, 2.72, 37.54], [-4.57, 5.07, 36.79], [-0.23, 4.42, 36.78], [-1.42, 6.14, 36.45], [1.78, 3.87, 36.45], [-2.61, 7.86, 36.12], [-1.47, 2.68, 36.11], [1.22, 2.17, 35.36], [-2.82, 5.03, 35.36], [1.87, 5.13, 34.82], [-0.53, 6.75, 34.63], [-2.88, 7.18, 33.86], [-1.02, 3.25, 33.88], [-3.0, 3.89, 33.63], [0.14, 1.51, 33.72], [-4.94, 4.52, 33.4], [0.1, 5.1, 33.31], [1.02, 2.35, 31.98], [-2.22, 5.48, 32.63], [2.03, 5.32, 32.23], [-3.23, 2.88, 31.72], [-4.69, 4.86, 31.11], [-0.22, 4.59, 31.01], [-1.56, 6.18, 30.75], [1.84, 3.87, 30.87], [-2.82, 7.65, 31.43], [-1.14, 2.59, 30.91], [-0.15, 0.76, 29.74], [-3.04, 5.28, 29.68]], "relaxed_positions_A": [[-1.6, 6.56, 7.88], [-3.2, 5.61, 7.41], [-3.2, 4.53, 9.13], [-4.8, 3.43, 9.15], [-1.6, 6.79, 10.76], [-3.2, 5.66, 10.75], [-3.2, 4.53, 12.35], [-1.6, 7.92, 12.35], [-1.6, 6.79, 13.95], [-3.2, 5.66, 13.95], [-3.2, 4.53, 15.55], [-4.8, 3.4, 15.55], [-1.6, 6.79, 17.15], [-3.2, 5.66, 17.15], [-3.2, 4.53, 18.76], [-4.8, 3.4, 18.76], [-1.6, 6.79, 20.36], [-3.2, 5.66, 20.36], [-3.2, 4.53, 21.96], [-4.8, 3.4, 21.96], [-1.6, 6.8, 23.56], [-3.2, 5.66, 23.57], [-3.2, 4.53, 25.18], [-4.8, 3.41, 25.17], [-1.62, 6.82, 26.78], [-3.19, 5.67, 26.79], [-3.18, 4.57, 28.42], [-1.57, 7.9, 28.44], [-4.8, 6.56, 7.88], [0.0, 1.09, 7.41], [0.0, 0.0, 9.13], [1.6, 3.43, 9.15], [-4.8, 6.79, 10.76], [0.0, 1.13, 10.75], [0.0, 0.0, 12.35], [1.6, 3.4, 12.35], [1.6, 2.26, 13.95], [0.0, 1.13, 13.95], [0.0, 0.0, 15.55], [1.6, 3.4, 15.55], [1.6, 2.26, 17.15], [0.0, 1.13, 17.15], [0.0, 0.0, 18.76], [1.6, 3.4, 18.76], [1.6, 2.26, 20.36], [0.0, 1.13, 20.36], [0.0, 0.0, 21.96], [1.6, 3.4, 21.96], [1.6, 2.26, 23.56], [-0.0, 1.13, 23.57], [-3.2, 9.04, 25.17], [1.6, 3.39, 25.16], [-4.81, 6.75, 26.73], [0.0, 1.11, 26.79], [-0.03, 0.04, 28.47], [1.57, 3.34, 28.35], [-1.6, 2.03, 7.88], [0.0, 5.61, 7.41], [0.0, 4.53, 9.13], [-1.6, 3.43, 9.15], [-1.6, 2.26, 10.76], [0.0, 5.66, 10.75], [0.0, 4.53, 12.35], [-1.6, 3.4, 12.35], [-1.6, 2.26, 13.95], [0.0, 5.66, 13.95], [0.0, 4.53, 15.55], [-1.6, 3.4, 15.55], [-1.6, 2.26, 17.15], [0.0, 5.66, 17.15], [0.0, 4.53, 18.76], [-1.6, 3.4, 18.76], [-1.6, 2.26, 20.36], [0.0, 5.66, 20.36], [0.0, 4.53, 21.96], [-1.6, 3.4, 21.96], [-1.6, 2.26, 23.55], [-0.0, 5.66, 23.55], [-0.01, 4.51, 25.14], [-1.6, 3.39, 25.14], [-1.59, 2.23, 26.7], [-0.02, 5.71, 26.73], [-0.02, 4.3, 27.98], [-1.63, 3.35, 28.3], [-0.36, 1.08, 48.61], [-3.33, 3.18, 48.6], [-4.67, 4.92, 47.91], [-0.15, 4.53, 48.18], [-1.2, 6.23, 47.76], [1.81, 4.1, 47.76], [-2.7, 7.71, 47.58], [-1.35, 2.83, 47.63], [1.3, 2.27, 46.68], [-2.77, 5.14, 46.68], [1.99, 5.01, 46.01], [-0.41, 6.7, 46.0], [-3.1, 7.15, 45.35], [-0.99, 3.34, 45.36], [-2.98, 3.89, 44.99], [0.19, 1.65, 44.99], [-5.02, 4.44, 44.76], [0.24, 5.08, 44.62], [1.59, 2.69, 43.86], [-2.47, 5.56, 43.86], [-0.86, 1.05, 43.24], [-3.21, 2.72, 43.24], [-4.56, 5.07, 42.49], [-0.23, 4.42, 42.48], [-1.41, 6.14, 42.15], [1.78, 3.87, 42.15], [-2.6, 7.86, 41.82], [-1.47, 2.68, 41.81], [1.23, 2.17, 41.06], [-2.82, 5.03, 41.06], [1.98, 5.03, 40.4], [-0.37, 6.7, 40.4], [-3.07, 7.2, 39.65], [-1.0, 3.33, 39.63], [-3.01, 3.87, 39.31], [0.19, 1.61, 39.31], [-5.03, 4.42, 38.98], [0.24, 5.07, 38.97], [1.59, 2.72, 38.22], [-2.46, 5.58, 38.22], [-0.86, 1.05, 37.56], [-3.21, 2.72, 37.55], [-4.56, 5.07, 36.8], [-0.23, 4.42, 36.79], [-1.41, 6.14, 36.47], [1.78, 3.87, 36.47], [-2.6, 7.86, 36.14], [-1.47, 2.68, 36.12], [1.23, 2.17, 35.37], [-2.82, 5.03, 35.38], [1.87, 5.13, 34.84], [-0.51, 6.75, 34.67], [-2.89, 7.18, 33.84], [-1.01, 3.26, 33.9], [-2.99, 3.88, 33.64], [0.15, 1.51, 33.74], [-4.93, 4.51, 33.43], [0.1, 5.11, 33.3], [1.06, 2.36, 32.04], [-2.22, 5.46, 32.63], [2.06, 5.32, 32.25], [-3.21, 2.83, 31.77], [-4.68, 4.87, 31.12], [-0.19, 4.6, 30.99], [-1.54, 6.19, 30.74], [1.86, 3.87, 30.88], [-2.79, 7.64, 31.45], [-1.13, 2.59, 30.93], [-0.14, 0.76, 29.76], [-3.03, 5.26, 29.7]], "largest_force_eV_per_A": 0.064}, "notes_on_the_results": {"warnings": ["The joined cell has rearranged, moving an atom of O in YScO₃ by 2.0 Å, and another search could end elsewhere."]}, "run_times": ["structure search with the learned potential PET-MAD and D3 (154 atoms): 428 s on 16 vCPUs (Intel Xeon).", "r²SCAN+rVV10 potentials and edges of a bulk crystal in our DFT code, 2 runs (2 to 20 atoms): 6 to 13 s each on 16 vCPUs (AMD EPYC, Intel Xeon).", "HSE06 band edges of a bulk crystal in our DFT code (2 atoms): 7 s on 16 vCPUs (Intel Xeon).", "HSE06 band edges of a bulk crystal in our DFT code (20 atoms): 14 s on 60 vCPUs (AMD EPYC).", "r²SCAN+rVV10 relaxation of a slab in our DFT code, 3 runs (70 to 154 atoms): 58 to 343 s each on 16 vCPUs (Intel Xeon).", "r²SCAN+rVV10 single point of a slab in our DFT code, 3 runs (70 to 154 atoms): 37 to 176 s each on 16 vCPUs (AMD EPYC, Intel Xeon)."]}